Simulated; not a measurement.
{"material": "P4₂/mnm TaO₂(101) on Pm-3m KMnF₃(111)", "family": "metals on semiconductors and insulators", "design": {"substrate": "KMnF3", "film": "TaO2", "fit": 1}, "method": "One abrupt interface between two stoichiometric slabs in vacuum, at 0 K, with the film strained to the substrate. Indices are on the axes of each space group's standard setting. Each crystal was relaxed beforehand in r²SCAN+rVV10 in VASP. The learned potential PET-MAD ranked its faces and endings, and with D3 chose the arrangement, and but for magnetic metals and some other magnets set the film's thinning and inner displacements and each slab's far face, which DFT holds as they are. r²SCAN+rVV10 in our DFT code (PAW, 480 eV, dipole correction) relaxed up to 6 Å on each side of the interface, and the same atoms of each slab alone, for up to three pairs of endings. The values are those of the pair with the highest work of separation less the cost of its two cuts, which is the potential's less what the bare slabs gain in DFT. Band edges are those of the unstrained bulk crystals in HSE06, plus any spin–orbit shift from r²SCAN in VASP, lined up by the atoms' potentials in each slab's middle, and followed to the interface along any field there.", "check_against_measurements": {"summary": "The barriers were compared with published measurements on 249 pairs, whatever face was measured and with a pair's two barriers related by its measured gap, and were 0.45 eV off for electrons and 0.53 for holes (root mean square), with the largest misses on wide gaps. Their differences between two substrates under one metal beat predicting none, though for electrons only narrowly without the gaps of over 5 eV, but those between two metals on one substrate didn't: they were 0.44 eV off against 0.38, though 70% of those measured at 0.2 eV or more had the right sign. The works were compared with those of 62 pairs, mostly from liquid drops on ceramics or glass and then raised by 28% (the median by which the solid metals' calculated surface energies exceed their liquids' measured surface tensions), and were 0.76 J/m² too high on average, most of all on nitrides, SiC and diamond, and their differences were worse than predicting none (1.04 against 0.54 J/m²). The dipole is unchecked. Where two metals' barriers were calculated to differ by 0.65 eV or more, the measured difference was typically a third of that, so a ranking of metals is the calculation's, and may not hold in real contacts. The 25 electron barriers that were calculated at 0.6 eV or less, with 1.5 eV or more for holes, were 0.5 eV too low on average. About a fifth of the library was added after this comparison: most of its magnets, ordered alloys and semimetals, every crystal of over 24 atoms, and those with Pr, Nd or a noble gas. Eleven electron barriers with those metals, seven of them Cr's, were then 0.77 eV off, or 0.43 without Cr on BN, which was 2.2 eV too low. Three more were stopped unfinished.", "properties": {"electron barrier": {"bar": "missed, with an error in a change of substrate of 0.63 eV, against a bar of 0.40 and 1.31 for predicting no change", "least_change_taken_as_resolved": "0.65 eV"}, "hole barrier": {"bar": "missed, with an error in a change of substrate of 0.80 eV, against a bar of 0.40 and 1.71 for predicting no change", "least_change_taken_as_resolved": "0.8 eV"}}, "failed": {"a barrier's change between two metals on one substrate": "an error of 0.44 eV, against a bar of 0.40 and 0.38 for predicting no change", "work of separation": "an error in a change of 1.04 J/m², against a bar of 0.45 and 0.54 for predicting no change"}}, "known_limit": "Against measurements of liquid metals on crystals with a gap, this method's works of separation did worse than predicting no change. They are those of ideal, clean faces, and can be many times the measured ones, above all on diamond, SiC and nitrides. Our DFT code often warns that a k-mesh, which is shifted off Γ, lacks the crystal's symmetry. For 107 bulk crystals with that warning, the HSE06 gaps were within 0.1 eV of VASP's. Its effect on the slabs is untested.", "warnings": ["HSE06 can miss a magnet's gap by over 1 eV. It makes those of iron(III)'s and chromium(III)'s oxides too wide, and those of manganese(II)'s compounds too narrow.", "Nothing tests how far the two crystals would react in time, or whether this interface could be grown. Other faces, endings or oxygen contents can give very different values."], "caution": "Some of these results are doubtful; see the notes after them.", "substrate": {"formula": "KMnF3", "space_group": "Pm-3m", "lattice_lengths_A": [4.153, 4.153, 4.153], "face": "(111)", "cells_in_the_ending": 2, "outer_planes_before_relaxing": "F₂, Mn₂ at 1.2 Å, K₂F₆ at 2.4 Å", "on_the_relaxed_bare_face": "each element's outermost atom lies at a depth of 0.0 Å for F, 0.9 Å for Mn and 2.0 Å for K", "space_group_note": "The group is that without the spins. The cell was relaxed in a magnetic order of lower symmetry.", "hse06_gap_eV": 5.08, "r2scan_rvv10_gap_without_spin_orbit_coupling_eV": 3.21, "spin_orbit_coupling_included": false, "bare_ionisation_energy_eV": 6.94, "bare_electron_affinity_eV": 1.86}, "film": {"formula": "TaO2", "space_group": "P4_2/mnm", "lattice_lengths_A": [4.948, 4.948, 2.853], "face": "(101)", "cells_in_the_ending": 1, "outer_planes_before_relaxing": "O₂, Ta₂ at 0.7 Å, O₂ at 1.4 Å, O₂ at 2.5 Å", "on_the_relaxed_bare_face": "each element's outermost atom lies at a depth of 0.0 Å for O and 0.7 Å for Ta", "note": "The lattice lengths are the unstrained crystal's, and the bare levels the strained film's.", "bare_work_function_eV": 3.17}, "fit": "2 cells of TaO₂(101) on 2 of KMnF₃(111), with [10-1] along [1-10], in 59.7 Å² and 140 atoms; the film is strained by +2.8% and +2.8% in the plane and −2.1% along its normal", "values": {"electron_barrier_eV": 1.43, "hole_barrier_eV": 3.64, "work_of_separation_J_per_m2": 1.59, "shortest_distance_across_A": 2.04, "interface_dipole_eV": -0.12}, "standard_errors": {}, "definitions": {"electron_barrier_eV": "The substrate's conduction edge less the Fermi level.", "hole_barrier_eV": "The Fermi level less the substrate's valence edge.", "work_of_separation_J_per_m2": "The energy to part the interface into two relaxed slabs, with the film still strained.", "shortest_distance_across_A": "The shortest distance between an atom of the substrate and one of the film.", "interface_dipole_eV": "How far joining raises the film's levels against the substrate's, from where a common vacuum level puts them."}, "search": ["the learned potential PET-MAD, with D3's dispersion, relaxed 32 placings of 2 pairs of endings, and has a work of separation of 1.84 J/m² for this one", "KMnF₃(111) is made neutral by a partly filled outer plane, and ends, before relaxing and in 2 cells of its face, in F₂, Mn₂ at 1.2 Å, K₂F₆ at 2.4 Å", "TaO₂ ends, before relaxing and in one cell of its face, in O₂, Ta₂ at 0.7 Å, O₂ at 1.4 Å, O₂ at 2.5 Å", "the potential has no spin, and was given Zn in place of Mn"], "other_endings": ["in the same DFT with KMnF₃ ending in K₂F₄, Mn₂ at 1.2 Å, K₂F₆ at 2.4 Å, which ranks 0.55 J/m² behind: electron barrier 0.42 eV, hole barrier 4.66 eV, dipole +2.22 eV and work of separation 1.11 J/m², with a bare ionisation energy of 5.61 eV for KMnF₃ and Ta–F nearest across (its joined cell's furthest atom, of F, moved 1.55 Å; less sure, for charge in r²SCAN's own bands, a rearranged joined cell and a rearranged bare slab)"], "bonding": "shortest distance across 2.04 Å (Ta–F, the film's atom first); contacts within 1.17 times their covalent radii and 0.7 Å of both atoms' shortest: Ta–F 5.0 per nm² at 2.04–2.07 Å, O–Mn 5.0 per nm² at 2.05–2.20 Å", "magnetism": ["bulk KMnF₃ is antiferromagnetic, with 4.6 µB on Mn, which came lowest from 4 collinear starts in VASP's r²SCAN before it was relaxed, by 16 meV for each magnetic atom; longer and non-collinear orders weren't tried, and the real crystal's may differ", "in our DFT code's spheres, which differ from VASP's, its magnetic atoms nearest the interface have 4.0 to 4.1 µB on Mn, against 3.8 µB on Mn at the bare face; inside the slab they have 4.1 to 4.2 µB on Mn", "KMnF₃'s cells are counted as magnetic ones, and its slab's moments needn't cancel", "with spins started as in the bulk, the joined cell has 0.2 µB, and its parts 0.0"], "moments_of_the_structures_atoms_bohr_magnetons": [0.07, 0.07, 0.0, 0.07, 0.07, 0.0, 3.87, 3.87, 0.0, -0.0, -0.0, 0.02, 0.0, -0.0, -0.0, 0.02, -4.06, -4.06, 0.0, 0.0, -0.0, 0.0, 0.0, 0.0, -0.0, 0.0, 4.09, 4.09, 0.0, -0.0, -0.0, -0.0, 0.0, -0.0, -0.0, -0.0, -4.17, -4.17, 0.0, 0.0, 0.0, 0.0, -0.0, -0.0, -0.0, 0.0, 4.17, 4.17, 0.0, -0.0, -0.0, 0.0, -0.0, 0.0, 0.0, -0.0, -4.15, -4.15, -0.01, -0.0, -0.0, -0.0, 0.0, 0.0, 0.01, -0.0, 4.12, 4.09, 0.0, 0.0, 0.0, -0.0, -0.0, -0.0, 0.01, -0.02, -4.04, -4.09, -0.03, -0.03, -0.0, -0.0, -0.0, -0.0, -0.0, 0.0, 0.0, 0.0, -0.01, -0.01, -0.0, 0.0, 0.0, 0.0, 0.02, 0.03, 0.0, -0.0, 0.01, 0.01, 0.1, 0.08, -0.0, 0.0, 0.0, -0.0, 0.06, 0.05, -0.04, -0.03, -0.0, -0.0, -0.0, 0.0, 0.0, -0.0, -0.0, -0.0, 0.0, 0.0, 0.0, -0.0, -0.0, -0.0, -0.09, -0.07, -0.0, 0.01, -0.01, -0.01, -0.1, -0.06, 0.01, -0.0, -0.0, -0.01, -0.0, 0.0, -0.03, -0.02], "structure": {"cell_A": [[-2.937, 5.086, 0.0], [-8.81, -5.086, 0.0], [0.0, 0.0, 43.2]], "symbols": "F F K F F K Mn Mn K F F F K F F F Mn Mn F F F K F F F K Mn Mn K F F F K F F F Mn Mn F F F K F F F K Mn Mn K F F F K F F F Mn Mn F F F K F F F K Mn Mn K F F F K F F F Mn Mn F F O O Ta Ta O O O O Ta Ta O O O O Ta Ta O O O O Ta Ta O O O O Ta Ta O O O O Ta Ta O O O O Ta Ta O O O O Ta Ta O O O O Ta Ta O O O O Ta Ta O O", "substrate_atoms": 80, "positions_from_the_learned_potential_A": [[-7.22, -2.5, 6.75], [-8.71, 0.09, 6.75], [-3.02, 5.03, 6.66], [-4.27, 2.59, 6.75], [-2.84, 0.08, 6.75], [-5.96, -0.06, 6.66], [-8.91, 1.63, 7.84], [-3.04, 1.63, 7.84], [-5.8, 3.43, 8.8], [-7.21, 0.99, 8.83], [-5.69, -1.65, 8.83], [-10.23, 0.87, 9.09], [-8.73, -1.65, 8.8], [-1.34, 0.99, 8.83], [-2.75, 3.43, 8.84], [-4.36, 0.87, 9.09], [-11.74, 0.0, 10.07], [-5.87, 0.0, 10.07], [-4.44, -0.87, 11.23], [-5.91, 1.67, 11.24], [-1.5, -0.86, 11.09], [-8.77, 1.72, 11.26], [-10.32, -0.87, 11.24], [-8.85, -3.42, 11.23], [-7.37, -0.87, 11.09], [-2.9, 1.72, 11.26], [-5.87, 3.39, 12.28], [-8.81, -1.7, 12.28], [-2.94, 5.09, 13.48], [-4.4, 2.54, 13.48], [-2.94, -0.0, 13.48], [-7.34, 2.54, 13.48], [-5.87, 0.0, 13.48], [-7.34, -2.54, 13.48], [-8.81, 0.0, 13.48], [-1.47, 2.54, 13.48], [-8.81, 1.7, 14.68], [-2.94, 1.7, 14.68], [-1.47, 0.85, 15.88], [-2.94, 3.39, 15.88], [-10.28, 0.85, 15.88], [-5.87, 3.39, 15.88], [-7.34, 0.85, 15.88], [-5.87, -1.7, 15.88], [-4.4, 0.85, 15.88], [-8.81, -1.7, 15.88], [-2.94, 5.09, 17.08], [-5.87, 0.0, 17.08], [-8.81, 1.7, 18.28], [-10.28, -0.85, 18.28], [-8.81, -3.39, 18.28], [-4.4, 4.24, 18.28], [-2.94, 1.7, 18.28], [-4.4, -0.85, 18.28], [-5.87, 1.7, 18.28], [-7.34, -0.85, 18.28], [-2.96, -1.7, 19.39], [-8.79, -1.69, 19.31], [-7.36, -2.54, 20.57], [-8.82, 0.02, 20.53], [-7.35, 2.49, 20.58], [-8.81, -5.02, 20.39], [-4.53, 2.43, 20.73], [-3.07, -0.02, 20.71], [-1.48, 2.51, 20.39], [-5.93, -0.03, 20.45], [-8.83, 1.67, 21.7], [-2.88, 1.79, 21.6], [-3.15, -1.81, 22.91], [-7.37, 0.73, 22.93], [-5.79, -1.61, 22.74], [-7.33, -4.23, 22.85], [-9.01, -1.67, 22.5], [-1.45, 1.0, 22.72], [-2.81, 3.58, 22.54], [-3.84, 0.38, 24.46], [-0.08, 0.07, 23.76], [-6.42, -0.54, 24.16], [-4.3, 3.61, 24.62], [-7.83, -1.92, 24.64], [-4.12, 2.23, 36.54], [-2.52, -0.23, 36.54], [-3.73, 3.92, 35.85], [-4.18, 0.27, 35.86], [-4.48, -1.77, 35.43], [-6.21, 0.62, 35.42], [-3.49, 0.99, 34.13], [-4.7, 3.68, 34.13], [-2.84, 2.87, 33.63], [-3.71, -1.03, 33.63], [-6.58, 2.04, 32.87], [-5.53, -0.75, 32.87], [-2.74, -0.56, 31.8], [-3.73, 2.26, 31.8], [-2.01, 1.28, 31.1], [-5.68, 2.55, 31.1], [-5.81, 0.57, 30.51], [-4.66, -2.14, 30.51], [-4.9, 3.36, 29.4], [-3.12, 1.0, 29.4], [-1.33, 0.05, 28.75], [-4.94, 1.33, 28.76], [-5.08, -0.68, 28.06], [-6.85, 1.69, 28.08], [-4.12, 2.01, 26.9], [-2.41, -0.36, 26.94], [-3.45, 3.85, 26.41], [-4.28, -0.02, 26.35], [-4.59, -1.93, 25.67], [-6.21, 0.5, 25.72], [-8.53, -0.31, 36.54], [-6.92, -2.77, 36.54], [-8.14, 1.38, 35.85], [-8.58, -2.27, 35.86], [-8.88, -4.32, 35.43], [-10.62, -1.92, 35.42], [-7.89, -1.55, 34.13], [-9.11, 1.13, 34.13], [-7.25, 0.32, 33.63], [-8.11, -3.57, 33.63], [-10.99, -0.5, 32.87], [-1.13, 1.8, 32.87], [-7.14, -3.1, 31.8], [-8.14, -0.29, 31.8], [-6.42, -1.26, 31.1], [-10.09, 0.01, 31.1], [-10.2, -1.96, 30.51], [-0.24, 0.39, 30.52], [-9.29, 0.81, 29.41], [-7.52, -1.54, 29.4], [-5.75, -2.49, 28.74], [-9.36, -1.21, 28.71], [-9.5, -3.24, 28.08], [-2.45, 4.22, 28.11], [-8.57, -0.47, 26.86], [-6.81, -2.9, 26.95], [-7.88, 1.43, 26.47], [-8.79, -2.49, 26.36], [-8.89, -4.47, 25.64], [-10.55, -2.0, 25.75]], "relaxed_positions_A": [[-7.22, -2.5, 6.75], [-8.71, 0.09, 6.75], [-3.02, 5.03, 6.66], [-4.27, 2.59, 6.75], [-2.84, 0.08, 6.75], [-5.96, -0.06, 6.66], [-8.91, 1.63, 7.84], [-3.04, 1.63, 7.84], [-5.8, 3.43, 8.8], [-7.21, 0.99, 8.83], [-5.69, -1.65, 8.83], [-10.23, 0.87, 9.09], [-8.73, -1.65, 8.8], [-1.34, 0.99, 8.83], [-2.75, 3.43, 8.84], [-4.36, 0.87, 9.09], [-11.74, 0.0, 10.07], [-5.87, 0.0, 10.07], [-4.44, -0.87, 11.23], [-5.91, 1.67, 11.24], [-1.5, -0.86, 11.09], [-8.77, 1.72, 11.26], [-10.32, -0.87, 11.24], [-8.85, -3.42, 11.23], [-7.37, -0.87, 11.09], [-2.9, 1.72, 11.26], [-5.87, 3.39, 12.28], [-8.81, -1.7, 12.28], [-2.94, 5.09, 13.48], [-4.4, 2.54, 13.48], [-2.94, 0.0, 13.48], [-7.34, 2.54, 13.48], [-5.87, 0.0, 13.48], [-7.34, -2.54, 13.48], [-8.81, 0.0, 13.48], [-1.47, 2.54, 13.48], [-8.81, 1.7, 14.68], [-2.94, 1.7, 14.68], [-1.47, 0.85, 15.88], [-2.94, 3.39, 15.88], [-10.28, 0.85, 15.88], [-5.87, 3.39, 15.88], [-7.34, 0.85, 15.88], [-5.87, -1.7, 15.88], [-4.4, 0.85, 15.88], [-8.81, -1.7, 15.88], [-2.94, 5.09, 17.08], [-5.87, 0.0, 17.08], [-8.81, 1.7, 18.28], [-10.28, -0.85, 18.28], [-8.81, -3.39, 18.28], [-4.4, 4.24, 18.28], [-2.94, 1.7, 18.28], [-4.4, -0.85, 18.28], [-5.87, 1.7, 18.28], [-7.34, -0.85, 18.28], [-2.94, -1.7, 19.54], [-8.82, -1.7, 19.45], [-7.4, -2.57, 20.7], [-8.88, 0.02, 20.63], [-7.43, 2.48, 20.53], [-8.8, -5.03, 20.6], [-4.56, 2.39, 20.86], [-3.08, -0.04, 20.87], [-1.6, 2.49, 20.47], [-5.93, -0.04, 20.62], [-8.75, 1.71, 21.91], [-2.9, 1.74, 21.92], [-3.17, -1.89, 23.39], [-7.17, 0.76, 22.98], [-5.72, -1.55, 22.89], [-7.17, -4.24, 23.14], [-8.96, -1.65, 22.67], [-1.24, 1.02, 22.83], [-2.79, 3.58, 22.77], [-4.14, 0.77, 24.65], [0.09, 0.12, 24.16], [-6.27, -0.42, 24.52], [-4.43, 4.02, 24.91], [-7.98, -1.58, 24.89], [-4.32, 2.7, 36.82], [-2.71, 0.23, 36.82], [-3.92, 4.38, 36.13], [-4.37, 0.73, 36.14], [-4.67, -1.31, 35.7], [-6.41, 1.08, 35.7], [-3.68, 1.45, 34.41], [-4.89, 4.14, 34.41], [-3.03, 3.33, 33.91], [-3.9, -0.56, 33.91], [-6.77, 2.5, 33.15], [-5.73, -0.28, 33.15], [-2.93, -0.1, 32.08], [-3.93, 2.72, 32.08], [-2.21, 1.74, 31.38], [-5.88, 3.01, 31.38], [-5.99, 1.04, 30.79], [-4.86, -1.68, 30.79], [-5.09, 3.79, 29.69], [-3.3, 1.45, 29.69], [-1.54, 0.51, 29.04], [-5.13, 1.79, 29.03], [-5.28, -0.21, 28.34], [-7.06, 2.18, 28.38], [-4.28, 2.48, 27.17], [-2.63, 0.08, 27.19], [-3.68, 4.37, 26.78], [-4.5, 0.5, 26.67], [-4.88, -1.48, 25.85], [-6.41, 1.01, 25.98], [-8.72, 0.15, 36.82], [-7.12, -2.31, 36.82], [-8.33, 1.84, 36.13], [-8.78, -1.81, 36.14], [-9.08, -3.85, 35.7], [-10.81, -1.46, 35.7], [-8.09, -1.09, 34.41], [-9.3, 1.6, 34.41], [-7.44, 0.78, 33.91], [-8.31, -3.11, 33.91], [-11.18, -0.04, 33.15], [-1.32, 2.26, 33.15], [-7.33, -2.64, 32.08], [-8.33, 0.18, 32.08], [-6.61, -0.8, 31.38], [-10.28, 0.47, 31.38], [-10.39, -1.49, 30.78], [-0.44, 0.86, 30.79], [-9.49, 1.26, 29.7], [-7.71, -1.07, 29.69], [-5.97, -2.02, 29.03], [-9.55, -0.73, 28.99], [-9.72, -2.75, 28.34], [-2.65, 4.7, 28.42], [-8.74, -0.0, 27.12], [-7.03, -2.45, 27.25], [-8.07, 1.88, 26.78], [-9.01, -2.06, 26.63], [-9.08, -3.99, 25.95], [-10.73, -1.47, 25.97]], "largest_force_eV_per_A": 0.061}, "notes_on_the_results": {"warnings": ["KMnF₃'s bare levels, and so the dipole, are those of its partly filled plane, and may be far from a real surface's. So may the line-up, where the crystals hardly bond.", "The joined cell has rearranged, moving an atom of F in KMnF₃ by 1.6 Å, and another search could end elsewhere.", "The crystals have begun to react or mix, and the values include that. These atoms have lost at least half of their shortest bonds to their own crystal, and are bonded to the other: 1 F of KMnF₃ (from Mn to Ta)."]}, "run_times": ["structure search with the learned potential PET-MAD and D3 (140 atoms): 410 s on 16 vCPUs (AMD EPYC).", "r²SCAN+rVV10 potentials and edges of a bulk crystal in our DFT code (10 atoms): 7 s on 16 vCPUs (AMD EPYC).", "HSE06 band edges of a bulk crystal in our DFT code (10 atoms): 36 s on 16 vCPUs (Intel Xeon).", "r²SCAN+rVV10 relaxation of a slab in our DFT code, 7 runs (60 to 140 atoms): 86 to 4,105 s each on 16 vCPUs (AMD EPYC, Intel Xeon).", "r²SCAN+rVV10 single point of a slab in our DFT code, 2 runs (140 atoms): 363 to 1,214 s each on 60 vCPUs (AMD EPYC, Intel Xeon).", "r²SCAN+rVV10 single point of a slab in our DFT code, 3 runs (60 to 80 atoms): 78 to 332 s each on 16 vCPUs (Intel Xeon)."]}